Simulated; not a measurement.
{"material": "Fm-3m PbSe(111) on R-3m YOF(0001)", "family": "junctions of semiconductors and insulators", "design": {"substrate": "YOF", "film": "PbSe", "fit": 1}, "method": "One abrupt interface between two stoichiometric slabs in vacuum, at 0 K, with the film strained to the substrate. Indices are on the axes of each space group's standard setting. Each crystal was relaxed beforehand in r²SCAN+rVV10 in VASP. The learned potential PET-MAD ranked its faces and endings, and with D3 chose the arrangement, and but for magnetic metals and some other magnets set the film's thinning and inner displacements and each slab's far face, which DFT holds as they are. r²SCAN+rVV10 in our DFT code (PAW, 480 eV, dipole correction) relaxed up to 6 Å on each side of the interface, and the same atoms of each slab alone, for up to three pairs of endings. The values are those of the pair with the highest work of separation less the cost of its two cuts, which is the potential's less what the bare slabs gain in DFT. Band edges are those of the unstrained bulk crystals in HSE06, plus any spin–orbit shift, lined up by the atoms' potentials in each slab's middle, and followed to the interface along any field there. The spin–orbit shifts of PbSe are HSE06's own, on that build. They're how far the whole zone's edges move, against the mean potential, when the coupling is turned on. The spin–orbit shifts of YOF are from r²SCAN in VASP.", "check_against_measurements": {"summary": "The valence offsets were compared with published measurements on 103 pairs, whatever face was measured, and the conduction offsets on 40, many of them derived from measured gaps. They were 0.91 and 0.93 eV off (root mean square). Half of the valence offsets were within 0.38 eV, but 19 missed by over 1 eV, and the worst by 3.9 eV. Sorted afterwards, those with a face that is said to be made neutral by a partly filled plane, or with a warning of a field, did no better than predicting no change, and those with a gap of over 6 eV were about 1.2 eV off. The work and the dipole are unchecked. About a fifth of the library was added after this comparison: most of its magnets, ordered alloys and semimetals, every crystal of over 24 atoms, and those with Pr, Nd or a noble gas.", "properties": {"valence offset": {"bar": "missed, with a mean error in a change of 0.92 eV, against a bar of 0.35 and 1.76 for predicting no change", "least_change_taken_as_resolved": "0.95 eV"}, "conduction offset": {"bar": "missed, with a mean error in a change of 0.70 eV, against a bar of 0.35 and 1.42 for predicting no change", "least_change_taken_as_resolved": "0.95 eV"}}}, "known_limit": "Our DFT code often warns that a k-mesh, which is shifted off Γ, lacks the crystal's symmetry. For 107 bulk crystals with that warning, the HSE06 gaps were within 0.1 eV of VASP's. Its effect on the slabs is untested.", "warnings": ["Nothing tests how far the two crystals would react in time, or whether this interface could be grown. Other faces, endings or oxygen contents can give very different values."], "caution": "Some of these results are doubtful; see the notes after them.", "substrate": {"formula": "YOF", "space_group": "R-3m", "lattice_lengths_A": [3.786, 3.786, 18.832], "face": "(0001)", "cells_in_the_ending": 1, "outer_planes_before_relaxing": "F, Y at 1.0 Å, O at 1.6 Å", "on_the_relaxed_bare_face": "each element's outermost atom lies at a depth of 0.0 Å for F, 1.1 Å for Y and 1.6 Å for O", "hse06_gap_eV": 6.66, "r2scan_rvv10_gap_without_spin_orbit_coupling_eV": 5.47, "spin_orbit_coupling_included": true, "bare_ionisation_energy_eV": 7.53, "bare_electron_affinity_eV": 0.87}, "film": {"formula": "PbSe", "space_group": "Fm-3m", "lattice_lengths_A": [6.145, 6.145, 6.145], "face": "(111)", "cells_in_the_ending": 2, "outer_planes_before_relaxing": "Pb, Se₂ at 1.8 Å", "on_the_relaxed_bare_face": "each element's outermost atom lies at a depth of 0.0 Å for Pb and 1.3 Å for Se", "note": "The lattice lengths are the unstrained crystal's, and the bare levels the strained film's.", "hse06_gap_eV": 0.15, "r2scan_rvv10_gap_without_spin_orbit_coupling_eV": 0.57, "spin_orbit_coupling_included": true, "bare_ionisation_energy_eV": 4.08, "bare_electron_affinity_eV": 3.93}, "fit": "6 cells of PbSe(111) on 8 of YOF(0001), with [11-2] along [1-210], in 99.3 Å² and 228 atoms; the film is strained by +0.6% and +0.6% in the plane and −0.7% along its normal", "values": {"valence_offset_eV": 3.55, "conduction_offset_eV": -2.95, "work_of_separation_J_per_m2": 0.2, "shortest_distance_across_A": 2.85, "interface_dipole_eV": 0.1, "alignment": "straddling (type I), with the lower conduction edge in PbSe and the higher valence edge in PbSe"}, "standard_errors": {}, "definitions": {"valence_offset_eV": "The film's valence edge less the substrate's.", "conduction_offset_eV": "The film's conduction edge less the substrate's.", "work_of_separation_J_per_m2": "The energy to part the interface into two relaxed slabs, with the film still strained.", "shortest_distance_across_A": "The shortest distance between an atom of the substrate and one of the film.", "interface_dipole_eV": "How far joining raises the film's levels against the substrate's, from where a common vacuum level puts them."}, "search": ["the learned potential PET-MAD, with D3's dispersion, relaxed 32 placings, and has a work of separation of 0.31 J/m² for this one", "YOF ends, before relaxing and in one cell of its face, in F, Y at 1.0 Å, O at 1.6 Å", "PbSe(111) is made neutral by a partly filled outer plane, and ends, before relaxing and in 2 cells of its face, in Pb, Se₂ at 1.8 Å"], "other_endings": [], "bonding": "shortest distance across 2.85 Å (Pb–F, the film's atom first); contacts within 1.17 times their covalent radii and 0.7 Å of both atoms' shortest: none", "structure": {"cell_A": [[7.572, 0.0, 0.0], [0.0, 13.115, 0.0], [0.0, 0.0, 57.6]], "symbols": "F Y O O Y F F Y O O Y F F Y O O Y F F Y O O Y F F Y O O Y F F Y O O Y F F Y O O Y F F Y O O Y F F Y O O Y F F Y O O Y F F Y O O Y F F Y O O Y F F Y O O Y F F Y O O Y F F Y O O Y F F Y O O Y F F Y O O Y F F Y O O Y F F Y O O Y F F Y O O Y F F Y O O Y F F Y O O Y F F Y O O Y F F Y O O Y F Pb Se Se Pb Pb Se Se Pb Pb Se Se Pb Pb Se Se Pb Pb Se Se Pb Pb Se Se Pb Pb Se Se Pb Pb Se Se Pb Pb Se Se Pb Pb Se Se Pb Pb Se Se Pb Pb Se Se Pb Pb Se Se Pb Pb Se Se Pb Pb Se Se Pb Pb Se Se Pb Pb Se Se Pb Pb Se Se Pb Pb Se Se Pb Pb Se Se Pb Pb Se Se Pb", "substrate_atoms": 144, "positions_from_the_learned_potential_A": [[1.9, 1.1, 6.81], [0.0, 2.19, 7.88], [0.0, 0.0, 8.45], [0.0, 2.19, 10.13], [5.68, 3.28, 10.69], [1.89, 1.09, 11.75], [1.89, 3.28, 13.11], [1.89, 1.09, 14.16], [0.0, 2.19, 14.71], [1.89, 1.09, 16.43], [0.0, 2.19, 16.99], [0.0, 0.0, 18.03], [7.57, 2.18, 19.43], [5.67, 3.27, 20.44], [1.9, 1.09, 21.02], [1.88, 3.28, 22.72], [1.92, 1.09, 23.24], [7.54, 2.24, 24.43], [5.68, 1.1, 6.81], [3.79, 2.19, 7.88], [3.79, 0.0, 8.45], [3.79, 2.19, 10.13], [1.89, 3.28, 10.69], [5.68, 1.09, 11.75], [5.68, 3.28, 13.11], [5.68, 1.09, 14.16], [3.79, 2.19, 14.71], [5.68, 1.09, 16.43], [3.79, 2.19, 16.99], [3.79, 0.0, 18.03], [3.79, 2.18, 19.43], [1.89, 3.28, 20.44], [5.67, 1.09, 21.03], [5.68, 3.27, 22.71], [5.65, 1.09, 23.28], [3.77, 2.18, 24.35], [3.79, 4.38, 6.81], [1.89, 5.46, 7.88], [1.89, 3.28, 8.45], [1.89, 5.47, 10.13], [7.57, 6.56, 10.69], [3.79, 4.37, 11.75], [3.79, 6.56, 13.11], [3.79, 4.37, 14.16], [1.89, 5.46, 14.71], [3.79, 4.37, 16.43], [1.89, 5.46, 16.99], [1.89, 3.28, 18.03], [1.89, 5.47, 19.43], [0.0, 6.56, 20.44], [3.78, 4.37, 21.03], [3.79, 6.54, 22.72], [3.79, 4.36, 23.27], [1.93, 5.47, 24.39], [1.9, 7.65, 6.81], [0.0, 8.74, 7.88], [0.0, 6.56, 8.45], [0.0, 8.74, 10.13], [5.68, 9.84, 10.69], [1.89, 7.65, 11.75], [1.89, 9.84, 13.11], [1.89, 7.65, 14.16], [0.0, 8.74, 14.71], [1.89, 7.65, 16.43], [0.0, 8.74, 16.99], [0.0, 6.56, 18.03], [0.0, 8.75, 19.44], [5.68, 9.83, 20.45], [1.9, 7.65, 21.03], [1.87, 9.84, 22.74], [1.92, 7.65, 23.26], [7.56, 8.66, 24.45], [0.0, 4.38, 6.81], [5.68, 5.46, 7.88], [5.68, 3.28, 8.45], [5.68, 5.47, 10.13], [3.79, 6.56, 10.69], [0.0, 4.37, 11.75], [7.57, 6.56, 13.11], [0.0, 4.37, 14.16], [5.68, 5.46, 14.71], [7.57, 4.37, 16.43], [5.68, 5.46, 16.99], [5.68, 3.28, 18.03], [5.68, 5.47, 19.43], [3.79, 6.55, 20.44], [7.56, 4.37, 21.01], [0.01, 6.56, 22.72], [7.56, 4.37, 23.22], [5.71, 5.46, 24.38], [5.68, 7.65, 6.81], [3.79, 8.74, 7.88], [3.79, 6.56, 8.45], [3.79, 8.74, 10.13], [1.89, 9.84, 10.69], [5.68, 7.65, 11.75], [5.68, 9.84, 13.11], [5.68, 7.65, 14.16], [3.79, 8.74, 14.71], [5.68, 7.65, 16.43], [3.79, 8.74, 16.99], [3.79, 6.56, 18.03], [3.79, 8.75, 19.43], [1.89, 9.84, 20.45], [5.68, 7.65, 21.03], [5.7, 9.83, 22.73], [5.67, 7.64, 23.27], [3.78, 8.75, 24.35], [3.79, 10.93, 6.81], [1.89, 12.02, 7.88], [1.89, 9.84, 8.45], [1.89, 12.02, 10.13], [7.57, 0.0, 10.69], [3.79, 10.93, 11.75], [3.79, 13.12, 13.11], [3.79, 10.93, 14.16], [1.89, 12.02, 14.71], [3.79, 10.93, 16.43], [1.89, 12.02, 16.99], [1.89, 9.84, 18.03], [1.9, 12.02, 19.43], [7.57, 0.02, 20.44], [3.78, 10.91, 21.04], [3.78, 13.1, 22.72], [3.79, 10.91, 23.28], [1.86, 12.03, 24.39], [0.0, 10.93, 6.81], [5.68, 12.02, 7.88], [5.68, 9.84, 8.45], [5.68, 12.02, 10.13], [3.79, 0.0, 10.69], [0.0, 10.93, 11.75], [7.57, 13.12, 13.11], [0.0, 10.93, 14.16], [5.68, 12.02, 14.71], [7.57, 10.93, 16.43], [5.68, 12.02, 16.99], [5.68, 9.84, 18.03], [5.67, 12.02, 19.43], [3.79, 13.1, 20.44], [7.57, 10.95, 21.02], [7.57, 0.04, 22.73], [7.56, 10.97, 23.24], [5.71, 12.03, 24.37], [7.11, 3.32, 50.79], [1.84, 3.32, 49.28], [5.84, 5.5, 49.42], [4.47, 3.32, 47.5], [0.72, 5.5, 47.62], [6.91, 3.32, 45.75], [3.26, 5.5, 45.82], [1.93, 3.32, 44.02], [5.71, 5.5, 44.02], [4.45, 3.32, 42.26], [0.66, 5.5, 42.26], [6.97, 3.32, 40.5], [3.19, 5.5, 40.5], [1.93, 3.32, 38.74], [5.71, 5.5, 38.74], [4.45, 3.32, 36.98], [0.66, 5.5, 36.98], [6.97, 3.32, 35.22], [3.19, 5.5, 35.22], [1.93, 3.32, 33.46], [5.71, 5.5, 33.46], [4.39, 3.35, 31.72], [0.7, 5.49, 31.79], [6.9, 3.31, 29.84], [3.18, 5.5, 29.97], [1.81, 3.41, 28.09], [5.68, 5.52, 28.35], [0.38, 5.51, 26.74], [7.11, 7.69, 50.79], [1.84, 7.69, 49.28], [5.84, 9.87, 49.42], [4.47, 7.69, 47.5], [0.72, 9.88, 47.62], [6.91, 7.69, 45.75], [3.26, 9.88, 45.82], [1.93, 7.69, 44.02], [5.71, 9.88, 44.02], [4.45, 7.69, 42.26], [0.66, 9.88, 42.26], [6.97, 7.69, 40.5], [3.19, 9.88, 40.5], [1.93, 7.69, 38.74], [5.71, 9.88, 38.74], [4.45, 7.69, 36.98], [0.66, 9.88, 36.98], [6.97, 7.69, 35.22], [3.19, 9.88, 35.22], [1.93, 7.69, 33.46], [5.71, 9.88, 33.46], [4.42, 7.68, 31.73], [0.74, 9.89, 31.75], [6.91, 7.7, 29.87], [3.2, 9.88, 29.95], [1.8, 7.66, 27.97], [5.8, 9.86, 28.19], [0.6, 9.92, 26.77], [7.11, 12.06, 50.79], [1.84, 12.06, 49.28], [5.84, 1.13, 49.42], [4.47, 12.06, 47.5], [0.72, 1.13, 47.62], [6.91, 12.06, 45.75], [3.26, 1.13, 45.82], [1.93, 12.06, 44.02], [5.71, 1.13, 44.02], [4.45, 12.06, 42.26], [0.66, 1.13, 42.26], [6.97, 12.06, 40.5], [3.19, 1.13, 40.5], [1.93, 12.06, 38.74], [5.71, 1.13, 38.74], [4.45, 12.06, 36.98], [0.66, 1.13, 36.98], [6.97, 12.06, 35.22], [3.19, 1.13, 35.22], [1.93, 12.06, 33.46], [5.71, 1.13, 33.46], [4.37, 12.06, 31.69], [0.76, 1.13, 31.74], [6.91, 12.08, 29.81], [3.18, 1.13, 29.97], [1.92, 12.05, 28.31], [5.85, 1.15, 28.06], [0.7, 1.12, 26.78]], "relaxed_positions_A": [[1.9, 1.1, 6.81], [0.0, 2.19, 7.88], [0.0, 0.0, 8.45], [0.0, 2.19, 10.13], [5.68, 3.28, 10.69], [1.89, 1.09, 11.75], [1.89, 3.28, 13.11], [1.89, 1.09, 14.16], [0.0, 2.19, 14.71], [1.89, 1.09, 16.43], [0.0, 2.19, 16.99], [0.0, 0.0, 18.03], [7.57, 2.18, 19.4], [5.67, 3.27, 20.44], [1.9, 1.09, 21.0], [1.88, 3.28, 22.69], [1.91, 1.09, 23.25], [7.53, 2.24, 24.33], [5.68, 1.1, 6.81], [3.79, 2.19, 7.88], [3.79, 0.0, 8.45], [3.79, 2.19, 10.13], [1.89, 3.28, 10.69], [5.68, 1.09, 11.75], [5.68, 3.28, 13.11], [5.68, 1.09, 14.16], [3.79, 2.19, 14.71], [5.68, 1.09, 16.43], [3.79, 2.19, 16.99], [3.79, 0.0, 18.03], [3.79, 2.18, 19.39], [1.89, 3.28, 20.44], [5.67, 1.09, 21.01], [5.68, 3.28, 22.68], [5.66, 1.09, 23.27], [3.78, 2.18, 24.29], [3.79, 4.38, 6.81], [1.89, 5.46, 7.88], [1.89, 3.28, 8.45], [1.89, 5.47, 10.13], [7.57, 6.56, 10.69], [3.79, 4.37, 11.75], [3.79, 6.56, 13.11], [3.79, 4.37, 14.16], [1.89, 5.46, 14.71], [3.79, 4.37, 16.43], [1.89, 5.46, 16.99], [1.89, 3.28, 18.03], [1.9, 5.47, 19.4], [0.0, 6.56, 20.44], [3.78, 4.37, 21.0], [3.79, 6.55, 22.68], [3.79, 4.37, 23.26], [1.94, 5.47, 24.29], [1.9, 7.65, 6.81], [0.0, 8.74, 7.88], [0.0, 6.56, 8.45], [0.0, 8.74, 10.13], [5.68, 9.84, 10.69], [1.89, 7.65, 11.75], [1.89, 9.84, 13.11], [1.89, 7.65, 14.16], [0.0, 8.74, 14.71], [1.89, 7.65, 16.43], [0.0, 8.74, 16.99], [0.0, 6.56, 18.03], [0.0, 8.75, 19.4], [5.68, 9.84, 20.45], [1.9, 7.66, 21.0], [1.88, 9.84, 22.71], [1.91, 7.65, 23.25], [7.56, 8.67, 24.34], [0.0, 4.38, 6.81], [5.68, 5.46, 7.88], [5.68, 3.28, 8.45], [5.68, 5.47, 10.13], [3.79, 6.56, 10.69], [0.0, 4.37, 11.75], [7.57, 6.56, 13.11], [0.0, 4.37, 14.16], [5.68, 5.46, 14.71], [7.57, 4.37, 16.43], [5.68, 5.46, 16.99], [5.68, 3.28, 18.03], [5.68, 5.47, 19.39], [3.79, 6.56, 20.44], [7.57, 4.37, 20.99], [0.01, 6.55, 22.68], [7.56, 4.37, 23.23], [5.69, 5.46, 24.3], [5.68, 7.65, 6.81], [3.79, 8.74, 7.88], [3.79, 6.56, 8.45], [3.79, 8.74, 10.13], [1.89, 9.84, 10.69], [5.68, 7.65, 11.75], [5.68, 9.84, 13.11], [5.68, 7.65, 14.16], [3.79, 8.74, 14.71], [5.68, 7.65, 16.43], [3.79, 8.74, 16.99], [3.79, 6.56, 18.03], [3.79, 8.75, 19.4], [1.89, 9.84, 20.45], [5.68, 7.65, 21.01], [5.69, 9.83, 22.7], [5.67, 7.64, 23.26], [3.78, 8.74, 24.29], [3.79, 10.93, 6.81], [1.89, 12.02, 7.88], [1.89, 9.84, 8.45], [1.89, 12.02, 10.13], [7.57, 0.0, 10.69], [3.79, 10.93, 11.75], [3.79, 13.12, 13.11], [3.79, 10.93, 14.16], [1.89, 12.02, 14.71], [3.79, 10.93, 16.43], [1.89, 12.02, 16.99], [1.89, 9.84, 18.03], [1.9, 12.02, 19.4], [7.57, 0.01, 20.45], [3.79, 10.92, 21.03], [3.78, 13.11, 22.7], [3.79, 10.92, 23.28], [1.89, 12.03, 24.32], [0.0, 10.93, 6.81], [5.68, 12.02, 7.88], [5.68, 9.84, 8.45], [5.68, 12.02, 10.13], [3.79, 0.0, 10.69], [0.0, 10.93, 11.75], [7.57, 13.12, 13.11], [0.0, 10.93, 14.16], [5.68, 12.02, 14.71], [7.57, 10.93, 16.43], [5.68, 12.02, 16.99], [5.68, 9.84, 18.03], [5.68, 12.02, 19.4], [3.79, 13.11, 20.45], [7.57, 10.94, 21.01], [7.57, 0.02, 22.7], [7.57, 10.95, 23.25], [5.7, 12.03, 24.31], [7.11, 3.33, 50.8], [1.84, 3.33, 49.29], [5.84, 5.51, 49.43], [4.46, 3.32, 47.51], [0.72, 5.51, 47.63], [6.9, 3.32, 45.76], [3.25, 5.51, 45.83], [1.92, 3.33, 44.04], [5.71, 5.51, 44.04], [4.45, 3.33, 42.28], [0.66, 5.51, 42.28], [6.97, 3.33, 40.51], [3.18, 5.51, 40.51], [1.92, 3.33, 38.75], [5.71, 5.51, 38.75], [4.45, 3.33, 36.99], [0.66, 5.51, 36.99], [6.97, 3.33, 35.23], [3.18, 5.51, 35.23], [1.92, 3.33, 33.47], [5.71, 5.51, 33.47], [4.41, 3.34, 31.69], [0.69, 5.5, 31.74], [6.88, 3.32, 29.87], [3.16, 5.51, 30.04], [1.87, 3.38, 28.1], [5.67, 5.52, 28.29], [0.42, 5.51, 26.82], [7.11, 7.7, 50.8], [1.84, 7.7, 49.29], [5.84, 9.88, 49.43], [4.46, 7.7, 47.51], [0.72, 9.88, 47.63], [6.9, 7.7, 45.76], [3.25, 9.88, 45.83], [1.92, 7.7, 44.04], [5.71, 9.88, 44.04], [4.45, 7.7, 42.28], [0.66, 9.88, 42.28], [6.97, 7.7, 40.51], [3.18, 9.88, 40.51], [1.92, 7.7, 38.75], [5.71, 9.88, 38.75], [4.45, 7.7, 36.99], [0.66, 9.88, 36.99], [6.97, 7.7, 35.23], [3.18, 9.88, 35.23], [1.92, 7.7, 33.47], [5.71, 9.88, 33.47], [4.42, 7.69, 31.71], [0.72, 9.89, 31.73], [6.88, 7.7, 29.89], [3.18, 9.88, 30.04], [1.84, 7.68, 28.01], [5.77, 9.87, 28.18], [0.59, 9.94, 26.84], [7.11, 12.07, 50.8], [1.84, 12.07, 49.29], [5.84, 1.14, 49.43], [4.46, 12.07, 47.51], [0.72, 1.14, 47.63], [6.9, 12.07, 45.76], [3.25, 1.14, 45.83], [1.92, 12.07, 44.04], [5.71, 1.14, 44.04], [4.45, 12.07, 42.28], [0.66, 1.14, 42.28], [6.97, 12.07, 40.51], [3.18, 1.14, 40.51], [1.92, 12.07, 38.75], [5.71, 1.14, 38.75], [4.45, 12.07, 36.99], [0.66, 1.14, 36.99], [6.97, 12.07, 35.23], [3.18, 1.14, 35.23], [1.92, 12.07, 33.47], [5.71, 1.14, 33.47], [4.41, 12.07, 31.68], [0.73, 1.14, 31.72], [6.89, 12.07, 29.86], [3.17, 1.14, 30.04], [1.95, 12.05, 28.27], [5.83, 1.14, 28.1], [0.69, 1.1, 26.84]], "largest_force_eV_per_A": 0.028}, "notes_on_the_results": {"warnings": ["PbSe's bare levels, and so the dipole, are those of its partly filled plane, and may be far from a real surface's. So may the line-up, where the crystals hardly bond.", "Spin–orbit coupling may close or invert PbSe's gap, so its edges may be out by a few tenths of an eV.", "The comparison with measurements had no search of the whole zone, and took every spin–orbit shift from r²SCAN, so it doesn't test how the edges of PbSe are found here."]}, "run_times": ["structure search with the learned potential PET-MAD and D3 (228 atoms): 516 s on 16 vCPUs (AMD EPYC).", "r²SCAN+rVV10 potentials and edges of a bulk crystal in our DFT code, 2 runs (2 to 6 atoms): 4 to 11 s each on 16 vCPUs (AMD EPYC).", "HSE06 band edges of a bulk crystal in our DFT code, 2 runs (2 to 6 atoms): 6 to 9 s each on 16 vCPUs (AMD EPYC).", "r²SCAN+rVV10 relaxation of a slab in our DFT code, 3 runs (84 to 228 atoms): 81 to 1,162 s each on 16 vCPUs (AMD EPYC).", "r²SCAN+rVV10 single point of a slab in our DFT code (228 atoms): 317 s on 60 vCPUs (Intel Xeon).", "r²SCAN+rVV10 single point of a slab in our DFT code, 2 runs (84 to 144 atoms): 66 to 196 s each on 16 vCPUs (AMD EPYC).", "HSE06 band edges of YOF, at listed points and over the zone, in our DFT code (6 atoms): 13 s on 16 vCPUs (AMD EPYC).", "HSE06 band edges of PbSe, at listed points and over the zone, in our DFT code (2 atoms): 9 s on 16 vCPUs (Intel Xeon).", "HSE06 band edges of PbSe over the zone, without and with spin–orbit coupling, each started from r²SCAN, in our DFT code (2 atoms): 41 s on 16 vCPUs (Intel Xeon)."]}